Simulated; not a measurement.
{"formula": "CsBa(BH4)3", "space_group": "P2_12_12", "property": "effective masses", "method": {"name": "r²SCAN without spin–orbit coupling or phonons, as the bare bands' conductivity masses, averaged over each edge's carriers at 300 K", "program": "The DFT code and BoltzTraP2 26.3.1", "known_error": "In our tests against HSE06 with spin–orbit coupling, r²SCAN's mean masses were 8% off for the electrons of 12 semiconductors and 13% off for the holes of nine, which were mostly too light."}, "notes": ["A carrier's mass is the harmonic mean over directions.", "The distance to the next band is the least at one k-point, among the states within 0.1 eV of the edge.", "Coordinates of k are in the reciprocal axes of the conventional cell.", "The remaining notes are on the crystal's structure and ground state.", "The gap in r²SCAN is typically 20 to 30% too narrow, by our tests."], "structure": {"cell": {"a": 8.026, "b": 8.139, "c": 6.489}, "sites": [["Cs", "2a", 0, 0, 0.0469], ["Ba", "2b", 0, 0.5, 0.4957], ["B", "2b", 0, 0.5, 0.9965], ["B", "4c", 0.169, 0.833, 0.5903], ["H", "4c", 0.0324, 0.7948, 0.6549], ["H", "4c", 0.0692, 0.604, 0.1031], ["H", "4c", 0.1053, 0.4318, 0.8898], ["H", "4c", 0.1798, 0.8041, 0.4049], ["H", "4c", 0.1852, 0.9796, 0.6205], ["H", "4c", 0.2219, 0.2549, 0.3204]], "relaxed_in": "r²SCAN", "starting_structure": "a guess, made by putting other elements into another crystal's structure, and relaxing or resizing it with learned potentials"}, "values": {"electron_mass_mₑ": 1.4, "electron_masses_by_direction_mₑ": {"along c": 0.81, "along b": 2.0, "along a": 2.3}, "electron_density_of_states_mass_mₑ": 2.3, "effective_density_of_conduction_states_at_300_K_per_cm3": 8.5e+19, "conduction_bottom_at": "near k = (0, 0.27, 0)", "distance_to_the_next_conduction_band_eV": 0.0, "hole_mass_mₑ": 2.8, "hole_masses_by_direction_mₑ": {"along c": 1.4, "along b": 5.5, "along a": 5.7}, "hole_density_of_states_mass_mₑ": 7.6, "effective_density_of_valence_states_at_300_K_per_cm3": 5.3e+20, "valence_top_at": "zone-boundary point k = (0, 0, 0.5)", "distance_to_the_next_valence_band_eV": 0.0}, "ground_state": {"method": "r²SCAN", "program": "dft", "energy_above_hull_meV_per_atom": 0, "magnetic_order": "none"}, "run_times": {"this_property": ["r²SCAN single point with band energies, 6 runs (34 atoms, 24 k-points): from 9 s (bands at 30 k-points) to 40 s (bands at 320 k-points) on 16 vCPUs (AMD EPYC), summing to 2.6 min.", "r²SCAN single point with band energies (34 atoms, 24 k-points, bands at 1 k-point): 17 s on 4 vCPUs (Intel Xeon).", "BoltzTraP2, band interpolation and Boltzmann transport (34 atoms, 13 bands, 585 irreducible k-points): 12 s on 4 vCPUs (Intel Xeon).", "Together these used 43 vCPU-minutes."]}}